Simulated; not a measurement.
{"property": "how strain changes a point defect's energies", "host": "wurtzite GaN", "formula": "GaN", "defect": "Cd on a site of Ga paired with Mg on a site of Ga", "symbol": "Cd_Ga–Mg_Ga", "method": "Plane-wave PAW DFT, in a supercell of 300 sites with one k-point at Γ, Gaussian smearing of 0.01 eV and no symmetry, at 0 K and without vibrations, dispersion or spin–orbit coupling. Each charge starts from its own lowest site, structure and spin, which a search of many sites, rebonded shapes and random moves had found in r²SCAN and HSE06, without strain and with an older build. HSE06 relaxed the atoms to 0.005 eV/Å without strain, and to 0.01 at each strain of the series. DD-r²SCAN and r²SCAN each moved the atoms again, without strain. Each method has its own lattice and elastic constants, and its cutoff's middle is 510 eV in HSE06, 570 eV in DD-r²SCAN and 570 eV in r²SCAN. DD-r²SCAN is a dielectric-dependent global hybrid on r²SCAN, whose 18.4% of exact exchange is the inverse of r²SCAN's optical permittivity. G₀W₀ gives only the slope of the host's gap, on r²SCAN's orbitals and lattice and among 6×6×2 k-points, and warned that its gap or screening isn't converged. Each relaxed cell was searched for lower electronic states, with an open shell's net spin held. A strained one starts from the unstrained structure and magnetic order, so another form may come lower under strain. Dipoles come from the stress less the perfect supercell's, averaged over the defect's own symmetry. Charged formation energies have Kumagai and Oba's correction, with r²SCAN's static permittivity and its slope in the strain. Their dipoles take the band edge's own slope, in place of the program's estimated offset.", "known_error": "Against measurements, and as a share of their mean size, HSE06 missed the volumes of 12 dopants in Si, Ge, GaAs and diamond by 20% on average, the pressure shifts of 16 levels in Si, Ge, GaAs and InP by 19%, and the traceless dipoles of 6 defects in Si and diamond by 26%, with every clear sign right. Most of those levels' shifts are largely the band's own. No other host was checked, and so no oxide or nitride.", "definitions": "Strain and stress are positive in tension. The conventional cell's a lies along x and its b in the plane of x and y, and tensors are listed as xx, yy, zz, yz, xz and xy. The elastic dipole is minus the formation energy's slope in the strain, with the atoms' chemical potentials fixed. The relaxation volume is that energy's slope in the pressure, where 1 Å³ is 6.24 meV/GPa. It's the crystal's change of volume at a fixed number of sites. An atom's listed neighbours are only its nearest, and may leave out bonds that are over about a tenth longer. A charged defect's values depend on where its electrons go, and have the Fermi level tied to the valence band's top unless they name the conduction band. Where a strain splits either edge, dipoles and slopes take its mean, while the series takes the highest valence state and the lowest conduction one. Under biaxial strain the crystal is a film on the named plane with a free face, and under uniaxial stress a bar along the named direction with free sides, both by linear elasticity. Planes or directions that are alike in HSE06 are listed apart where another method tells them apart. They may be alike only by chance. Otherwise that method's state has less symmetry, or a slight distortion was averaged away in HSE06, and then which of them is singled out is arbitrary. Slopes are for the printed orientation under each equivalent plane or direction. The series takes at each sign the one that lowers the energy most, as if the defect could turn. Each charge is oriented and turned by itself, so the difference of two charges' printed slopes needn't be a level's. The values hold only for the printed form and its copies under the host's symmetry. Any form on an unlike site or along an unlike bond (basal instead of along c, or the reverse) wasn't strained, though it can lie close in energy and have slopes of the other sign.", "notes": ["At the charge -2: In the search this pair lay above its separated parts at every Fermi level, so it isn't bound, and would last only while they can't move."], "host_crystal": {"space_group": "P6_3mc", "a_b_c_Å": {"HSE06": [3.185, 3.185, 5.178], "DD-r²SCAN": [3.171, 3.171, 5.157], "r²SCAN": [3.184, 3.184, 5.184]}, "volume_per_atom_Å3": {"HSE06": 11.37, "DD-r²SCAN": 11.23, "r²SCAN": 11.38}, "bulk_modulus_GPa": {"HSE06": 199, "DD-r²SCAN": 209, "r²SCAN": 196}, "elastic_constants_in_HSE06_GPa": {"C11": 368, "C12": 134, "C13": 96, "C33": 402, "C44": 101, "C66": 117}, "band_gap_eV": {"HSE06": 3.22, "DD-r²SCAN": 3.81, "r²SCAN": 2.37}, "gap_under_pressure_meV_per_GPa": {"HSE06": 38.6, "DD-r²SCAN": 37.6, "r²SCAN": 35.7, "G₀W₀": 46.2}, "dipole_to_add_per_unit_charge_for_the_conduction_band_in_HSE06_eV": [5.9, 5.9, 11.2, 0.0, 0.0, 0.0]}, "states": [{"charge": 0, "net_spin_μB": 2, "structure_in_HSE06": {"point_group_within_0.04_Å": "m", "in_words": "One Cd has 4 N at 2.12 to 2.21 Å, and lies on a site of Ga, which in the perfect crystal has 4 neighbours at a mean 1.95 Å. One Mg has 4 N at 2.02 to 2.06 Å, and lies on a site of Ga, which in the perfect crystal has 4 neighbours at a mean 1.95 Å. The largest moments, in μB, are 0.57 on N, 0.44 on N, 0.14 on Cd and 0.12 on N.", "nearest_atoms_Å": ["Cd -0.84 -0.48 -1.32", "Mg 0.84 0.48 1.32", "N 2.45 -0.53 0.65", "N 0.77 2.39 0.65", "N 0.76 0.44 3.35", "N -0.91 -0.52 0.90", "N -2.58 0.56 -1.96", "N -0.80 -2.51 -1.96", "N 0.99 0.57 -1.98"]}, "Bader_charges_and_volumes_in_HSE06": "Cd +1.05 e and 15.3 Å³; Mg +1.69 e and 5.0 Å³; the perfect host's Ga +1.69 e and 9.1 Å³; the perfect host's N -1.69 e and 13.7 Å³", "elastic_dipole_eV": {"HSE06": [14.7, 17.4, 12.1, -0.7, -1.2, -2.3], "DD-r²SCAN": [15.6, 18.3, 12.9, -0.7, -1.3, -2.3], "r²SCAN": [13.7, 16.2, 10.6, -0.4, -0.6, -2.2]}, "relaxation_volume_Å3": {"HSE06": 11.9, "DD-r²SCAN": 11.9, "r²SCAN": 11.0}, "slopes_of_the_formation_energy": {"meV_per_%_of_biaxial_strain": {"(0 0 1)": {"HSE06": -263, "DD-r²SCAN": -276, "r²SCAN": -250}}, "meV_per_%_of_strain_under_uniaxial_stress": {"[1 0 0], [1 1 0]": {"HSE06": -72, "DD-r²SCAN": -75, "r²SCAN": -68}, "[0 1 0]": {"HSE06": -124, "DD-r²SCAN": -129, "r²SCAN": -117}}}}, {"charge": -1, "net_spin_μB": 1, "structure_in_HSE06": {"point_group_within_0.04_Å": "m", "in_words": "One Cd has 4 N at 2.14 to 2.25 Å, and lies on a site of Ga, which in the perfect crystal has 4 neighbours at a mean 1.95 Å. One Mg has 4 N at 2.02 to 2.06 Å, and lies on a site of Ga, which in the perfect crystal has 4 neighbours at a mean 1.95 Å. The largest moments, in μB, are 0.57 on N.", "nearest_atoms_Å": ["Cd -0.81 0.47 -1.31", "Mg 0.81 -0.47 1.31", "N 0.75 -2.38 0.66", "N 2.43 0.54 0.66", "N 0.74 -0.42 3.36", "N -0.94 0.54 0.93", "N 0.96 -0.55 -1.95", "N -0.84 2.53 -1.93", "N -2.61 -0.53 -1.93"]}, "Bader_charges_and_volumes_in_HSE06": "Cd +1.02 e and 15.3 Å³; Mg +1.69 e and 5.0 Å³", "elastic_dipole_eV": {"HSE06": [16.1, 16.1, 12.1, 0.9, -1.5, 0.0], "DD-r²SCAN": [16.8, 16.8, 12.7, 0.9, -1.5, 0.0], "r²SCAN": [13.7, 14.6, 13.0, 1.3, -2.3, 0.7]}, "relaxation_volume_Å3": {"HSE06": 11.9, "DD-r²SCAN": 11.8, "r²SCAN": 11.2}, "relaxation_volume_with_the_Fermi_level_at_the_conduction_band_Å3": {"HSE06": 5.7, "DD-r²SCAN": 5.8, "r²SCAN": 5.5}, "slopes_of_the_formation_energy": {"meV_per_%_of_biaxial_strain": {"(0 0 1)": {"HSE06": -264, "DD-r²SCAN": -275, "r²SCAN": -222}}, "meV_per_%_of_strain_under_uniaxial_stress": {"[1 0 0], [0 1 0]": {"HSE06": -90, "DD-r²SCAN": -93, "r²SCAN": -69}, "[1 1 0]": {"HSE06": -90, "DD-r²SCAN": -92, "r²SCAN": -86}}}}, {"charge": -2, "net_spin_μB": 0, "structure_in_HSE06": {"point_group_within_0.1_Å": "m", "in_words": "One Cd has 4 N at 2.15 to 2.19 Å, and lies on a site of Ga, which in the perfect crystal has 4 neighbours at a mean 1.95 Å. One Mg has 4 N at 1.98 to 2.05 Å, and lies on a site of Ga, which in the perfect crystal has 4 neighbours at a mean 1.95 Å.", "nearest_atoms_Å": ["Cd -0.80 0.46 -1.28", "Mg 0.80 -0.46 1.28", "N -0.88 0.51 0.87", "N 0.79 -2.39 0.60", "N 2.46 0.51 0.60", "N 0.80 -0.46 3.33", "N 0.98 -0.57 -2.03", "N -0.81 2.52 -2.04", "N -2.59 -0.56 -2.04"]}, "Bader_charges_and_volumes_in_HSE06": "Cd +0.99 e and 15.3 Å³; Mg +1.69 e and 5.0 Å³", "elastic_dipole_eV": {"HSE06": [14.4, 14.2, 17.3, 0.3, -0.6, -0.2], "DD-r²SCAN": [14.9, 14.7, 17.9, 0.4, -0.6, -0.2], "r²SCAN": [13.6, 13.4, 16.9, 0.3, -0.6, -0.2]}, "relaxation_volume_Å3": {"HSE06": 12.3, "DD-r²SCAN": 12.2, "r²SCAN": 11.9}, "relaxation_volume_with_the_Fermi_level_at_the_conduction_band_Å3": {"HSE06": -0.1, "DD-r²SCAN": 0.1, "r²SCAN": 0.5}, "slopes_of_the_formation_energy": {"meV_per_%_of_biaxial_strain": {"(0 0 1)": {"HSE06": -203, "DD-r²SCAN": -210, "r²SCAN": -190}}, "meV_per_%_of_strain_under_uniaxial_stress": {"[1 0 0], [0 1 0]": {"HSE06": -70, "DD-r²SCAN": -72, "r²SCAN": -65}, "[1 1 0]": {"HSE06": -67, "DD-r²SCAN": -68, "r²SCAN": -61}}}}], "levels": [{"transition": "(0/-1)", "above_the_valence_band_eV": {"HSE06": 0.42, "DD-r²SCAN": 0.64, "r²SCAN": 0.25}, "growth_of_its_distance_from_the_valence_band_meV_per_GPa": {"HSE06": 0, "DD-r²SCAN": -1, "r²SCAN": 1}, "growth_of_its_distance_from_the_conduction_band_meV_per_GPa": {"HSE06": 39, "DD-r²SCAN": 38, "r²SCAN": 35}}, {"transition": "(-1/-2)", "above_the_valence_band_eV": {"HSE06": 1.16, "DD-r²SCAN": 1.43, "r²SCAN": 0.78}, "growth_of_its_distance_from_the_valence_band_meV_per_GPa": {"HSE06": 3, "DD-r²SCAN": 2, "r²SCAN": 4}, "growth_of_its_distance_from_the_conduction_band_meV_per_GPa": {"HSE06": 36, "DD-r²SCAN": 36, "r²SCAN": 31}}], "agreement_of_the_methods": "Each of the defect's volumes and slopes has 3 methods. Of the 16 that aren't close to zero, they agree on every sign, and their range is a median 9% of the largest size. They agree on the order of the charges' volumes.", "series_in_HSE06": {"hydrostatic_pressure": {"volume_change_%": [-1.5, 0.0, 1.5], "pressure_GPa": [3.09, 0.0, -2.88], "band_gap_eV": [3.341, 3.225, 3.11], "charge_0": {"change_in_formation_energy_meV": [222, 0, -220], "mean_distance_from_Cd_to_its_4_nearest_N_Å": [2.156, 2.169, 2.182], "mean_distance_from_Mg_to_its_4_nearest_N_Å": [2.02, 2.033, 2.046]}, "charge_-1": {"change_in_formation_energy_meV": [222, 0, -220], "mean_distance_from_Cd_to_its_4_nearest_N_Å": [2.161, 2.173, 2.186], "mean_distance_from_Mg_to_its_4_nearest_N_Å": [2.023, 2.036, 2.049]}, "charge_-2": {"change_in_formation_energy_meV": [229, 0, -229], "mean_distance_from_Cd_to_its_4_nearest_N_Å": [2.169, 2.18, 2.191], "mean_distance_from_Mg_to_its_4_nearest_N_Å": [2.018, 2.031, 2.044]}, "(0/-1)_above_the_valence_band_eV": [0.418, 0.418, 0.418], "(-1/-2)_above_the_valence_band_eV": [1.163, 1.155, 1.146]}, "biaxial_strain_on_(0 0 1)": {"strain_%": [-2.0, -1.0, 0.0, 1.0, 2.0], "stress_GPa": [-9.77, -4.71, 0.0, 4.37, 8.4], "volume_change_per_unit_strain": 1.52, "band_gap_eV": [3.321, 3.282, 3.225, 3.094, 2.944], "rise_of_the_valence_top_beyond_its_mean_slope_meV": [15, 4, 0, 62, 137], "charge_0": {"change_in_formation_energy_meV": [501, 257, 0, -268, -545], "mean_distance_from_Cd_to_its_4_nearest_N_Å": [2.145, 2.156, 2.169, 2.182, 2.197], "mean_distance_from_Mg_to_its_4_nearest_N_Å": [2.004, 2.018, 2.033, 2.048, 2.064]}, "charge_-1": {"change_in_formation_energy_meV": [490, 256, 0, -328, -671], "mean_distance_from_Cd_to_its_4_nearest_N_Å": [2.145, 2.16, 2.173, 2.186, 2.199], "mean_distance_from_Mg_to_its_4_nearest_N_Å": [2.01, 2.022, 2.036, 2.05, 2.066]}, "charge_-2": {"change_in_formation_energy_meV": [361, 191, 0, -330, -691], "mean_distance_from_Cd_to_its_4_nearest_N_Å": [2.156, 2.168, 2.18, 2.193, 2.206], "mean_distance_from_Mg_to_its_4_nearest_N_Å": [2.003, 2.017, 2.031, 2.046, 2.061]}, "(0/-1)_above_the_valence_band_eV": [0.407, 0.416, 0.418, 0.358, 0.291], "(-1/-2)_above_the_valence_band_eV": [1.026, 1.091, 1.155, 1.153, 1.136]}, "uniaxial_stress_along_[1 0 0]_unless_another_is_named": {"strain_%": [-1.0, 0.0, 1.0], "stress_GPa": [-3.15, 0.0, 3.02], "volume_change_per_unit_strain": 0.52, "band_gap_eV": [3.206, 3.225, 3.166], "rise_of_the_valence_top_beyond_its_mean_slope_meV": [39, 0, 36], "charge_0": {"direction": ["[1 0 0]", null, "[0 1 0]"], "change_in_formation_energy_meV": [60, 0, -127], "mean_distance_from_Cd_to_its_4_nearest_N_Å": [2.164, 2.169, 2.173], "mean_distance_from_Mg_to_its_4_nearest_N_Å": [2.028, 2.033, 2.038]}, "charge_-1": {"change_in_formation_energy_meV": [48, 0, -128], "mean_distance_from_Cd_to_its_4_nearest_N_Å": [2.169, 2.173, 2.178], "mean_distance_from_Mg_to_its_4_nearest_N_Å": [2.031, 2.036, 2.041]}, "charge_-2": {"direction": ["[1 1 0]", null, "[1 0 0]"], "change_in_formation_energy_meV": [-15, 0, -145], "mean_distance_from_Cd_to_its_4_nearest_N_Å": [2.176, 2.18, 2.184], "mean_distance_from_Mg_to_its_4_nearest_N_Å": [2.026, 2.031, 2.036]}, "(0/-1)_above_the_valence_band_eV": [0.405, 0.418, 0.416], "(-1/-2)_above_the_valence_band_eV": [1.093, 1.155, 1.139]}}, "run_times": ["HSE06 relaxation and search for lower states of the perfect supercell, in the DFT code (300 atoms): 44 s on one H100.", "HSE06 relaxation and search for lower states, in the DFT code, 3 runs (300 atoms): 63 to 64 s each on one H100.", "HSE06 relaxations and searches for lower states under strain of the perfect supercell, in the DFT code, 5 runs (300 atoms): 83 to 145 s each on one H200.", "HSE06 relaxations and searches for lower states under strain, in the DFT code, 3 runs (300 atoms): 381 to 449 s each on one H100.", "DD-r²SCAN relaxation and search for lower states of the perfect supercell, in the DFT code (300 atoms): 58 s on one H200.", "DD-r²SCAN relaxation and search for lower states, in the DFT code, 3 runs (300 atoms): 69 to 89 s each on one H100.", "r²SCAN relaxation and search for lower states of the perfect supercell, in the DFT code (300 atoms): 103 s on 32 vCPUs (AMD EPYC).", "r²SCAN relaxation and search for lower states, in the DFT code, 3 runs (300 atoms): 147 to 343 s each on 32 vCPUs (AMD EPYC 9755)."]}